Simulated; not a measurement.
{"reaction": "Pt(MeCp)(CH3)3 + OH → Pt(cyclo[C(CH2)CHCHCHCH])(CH3)3 + H2O", "what": "Abstraction in the gas: OH takes H from C.", "abbreviations": {"MeCp": "methylcyclopentadienyl, C6H7"}, "about": "One reaction of two uncharged molecules in the gas. The first is a precursor for atomic layer or chemical vapour deposition, a fragment of one or the product of its earlier exchanges, and the other a co-reactant, etchant, by-product or radical that it may meet. Such reactions run where doses overlap, and are only analogues of those on a surface. The reaction was listed by rule, so the same pair may react faster in another way, and its molecules may never have been made. Each is taken as a monomer, though some, such as BH3 and many of Al's, dimerise. Formulas show which atoms are joined, and no multiple bonds.", "method": {"program": "PySCF 2.15.1, in Gaussian basis sets with density fitting. Elements beyond Kr have scalar-relativistic core potentials, and lighter ones no relativity.", "search": "The learned potential OrbMol-v2 searched each molecule's shapes, conformers and spins. It sought the path from random guesses with the bonds half made, and by drawing the free molecules together, and followed each saddle down on both sides. Isomers of one complex are taken to interconvert freely.", "structures": "The lowest few forms of each molecule and the lowest path's saddles were relaxed in ωB97X-D3(BJ), in def2-TZVP with def2-SVP on C and H. So were that path's intermediates, and the reactants' complex and the deepest one where the potential binds them by over 34 kJ/mol, in one whole spin. That functional also gave the harmonic vibrations (by finite differences), the dipoles, the Mayer bond orders and the Hirshfeld charges, whose free atoms are spherical, spin-restricted Hartree–Fock ones.", "energies": "Single points on those structures in def2-TZVPD, with no counterpoise correction. ωB97M-V is the main method, and each molecule has the spin that is lowest in it. Open shells are unrestricted, and so is a singlet saddle, pair's complex or molecule with a partly filled d shell, where ωB97X-D3(BJ) finds that lower. Those states were tested for stability only in that functional, from which the others start. The d⁰ molecules of Cr, Ru and Os were tested too, unless a doubt says otherwise, but are taken as open shells only where all four functionals prefer that by 8 kJ/mol or more, since exact exchange favours it. Other singlet molecules are restricted and untested. r²SCAN has no exact exchange, and usually puts barriers too low. Spin–orbit coupling is left out, but for the levels of free O, OH and halogen atoms, which are from separate first-order PBE0 runs in our DFT code.", "thermal_terms": "Ideal gases at 1 bar, of rigid rotors with unscaled harmonic vibrations, each in one conformer. The entropy of modes under about 100 cm⁻¹ is damped by Grimme's formula. All the methods share these terms.", "rates": "Transition-state theory from the free reactants over each saddle, with Eckart's tunnelling. That is in series with their meeting, as hard spheres 5 Å across, and with the products' parting, by detailed balance with such a meeting (or for a single product, with its falling apart at kT/h). They're forward rates, in the limit of high pressure, with any complex in a steady state. An error of 10 kJ/mol changes one eightfold at 300 °C. The shared entropies' error can be tenfold too, and isn't in the spread."}, "known_errors": ["Against measurements on small molecules, ωB97M-V missed three of our five marks. Its reaction enthalpies are off by 7 kJ/mol on average (8%) in 27 cases with no transition metal, which passed, and by 20 (24%) in 14 with one, which missed. Its 16 rates of abstraction are off threefold on average, which passed. Its 12 other rates are off twentyfold, and their changes between like cases by 106%, which missed. The worst are its only two of transition metals: Ti(NMe2)4 with NH3 is ten million times too slow, for no known reason, and Fe(CO)4 with H2, which changes spin, 20,000 times too fast. Its 20 activation energies are off by 7 kJ/mol (42%), which missed. In that order CCSD(T), which lacks that Ti case, is off by 6%, 16%, elevenfold, eightfold and 21%. Four more cases have no calculated rate. Nearly all the rates are of silanes and germanes, and none is of Mo, W, Ru, Rh or Ir, nor of an exchange between centres, a silylation, an addition to an oxo or a transfer of O.", "In 47 random cases with a rate, most of them small, a separate search from other random starts gave one over ten times higher in 1 (2%), by 300,000 times, and over ten times lower in 2.", "DFT refines only the potential's lowest saddle for a stage, unless that fails. "], "molecules": {"Pt(MeCp)(CH3)3": {"spin": "singlet", "reacting_bonds": ["C–H 1.10 Å, order 0.95"], "charges_e": ["Pt +0.49", "C -0.11"], "dipole_D": 1.75, "symmetry_number": 1}, "OH": {"spin": "doublet", "dipole_D": 1.75, "symmetry_number": 1}, "Pt(cyclo[C(CH2)CHCHCHCH])(CH3)3": {"spin": "doublet", "charges_e": ["Pt +0.49"], "dipole_D": 1.18, "symmetry_number": 1}, "H2O": {"spin": "singlet", "reacting_bonds": ["O–H 0.96 Å, order 1.00"], "dipole_D": 2.05, "symmetry_number": 2}}, "reaction_enthalpy_at_298_K_kJ_mol": {"ωB97M-V": -102.6, "PW6B95-D3(BJ)": -109.3, "PBE0-D3(BJ)": -108.1, "r²SCAN-D4": -117.6, "range": "15.0 kJ/mol, 14% of their mean size", "signs": "agree"}, "of_which_zero_point_kJ_mol": -2.0, "reaction_entropy_at_298_K_J_mol_K": 6.9, "ωB97M-V_reaction_free_energy_at_1_bar_kJ_mol": {"100 °C": -105.6, "200 °C": -107.1, "300 °C": -108.7, "400 °C": -110.4}, "paths": [{"whole_spin": "doublet", "tries": 224, "path": "The lowest found. A lower one may exist.", "stages": [{"saddle_between": "the reactants' complex and the products' complex, by descents on the potential, whose saddle is like this one", "imaginary_mode_cm-1": "827i", "enthalpy_over_the_free_reactants_at_298_K_kJ_mol": {"ωB97M-V": -2.7, "PW6B95-D3(BJ)": -14.9, "PBE0-D3(BJ)": -18.4, "r²SCAN-D4": -33.0, "range": "30.3 kJ/mol, 176% of their mean size", "signs": "agree"}, "of_which_zero_point_kJ_mol": -3.2, "entropy_at_298_K_J_mol_K": -144.4, "parting": ["C–H 1.20 Å, order 0.73"], "forming": ["O–H 1.37 Å, order 0.33"], "charge_on_the_first_reactants_atoms_e": 0.11, "spin_on_them": 0.35, "structure_Å": "Pt 0.00 0.00 0.00; C 0.94 -1.80 0.31; H 0.53 -2.60 -0.32; H 2.01 -1.70 0.10; H 0.82 -2.10 1.37; C 0.93 -0.06 -1.82; H 1.99 0.23 -1.70; H 0.89 -1.06 -2.28; H 0.44 0.66 -2.50; C -1.51 -1.00 -0.96; H -2.26 -1.34 -0.23; H -1.14 -1.88 -1.51; H -2.00 -0.32 -1.67; C -0.34 -0.19 3.36; H 0.63 -0.59 3.68; H -1.02 -1.13 3.09; H -0.88 0.25 4.22; C -0.25 0.73 2.20; C 0.97 1.30 1.65; H 1.97 1.12 2.03; C 0.61 2.17 0.59; H 1.30 2.74 -0.03; C -0.81 2.12 0.43; H -1.40 2.69 -0.29; C -1.33 1.24 1.43; H -2.38 0.99 1.58; O -1.79 -2.12 2.54; H -1.37 -2.09 1.66"}], "lowest_complexes_found": [{"what": "the reactants' complex", "enthalpy_over_the_free_reactants_at_298_K_kJ_mol": {"ωB97M-V": -17.2, "PW6B95-D3(BJ)": -20.5, "PBE0-D3(BJ)": -18.6, "r²SCAN-D4": -25.4, "range": "8.2 kJ/mol, 40% of their mean size", "signs": "agree"}, "entropy_at_298_K_J_mol_K": -127.0, "parting": ["C–H 1.10 Å, order 0.96"], "forming": ["O–H 2.74 Å, order 0.00"], "charge_on_the_first_reactants_atoms_e": 0.03, "spin_on_them": 0.04}]}], "rates": {"°C": [100, 200, 300, 400], "log10_rate_constant_cm3_per_molecule_and_s": {"ωB97M-V": [-13.5, -13.4, -13.3, -13.2], "PW6B95-D3(BJ)": [-11.9, -12.1, -12.2, -12.3], "PBE0-D3(BJ)": [-11.4, -11.7, -11.9, -12.0], "r²SCAN-D4": [-9.6, -10.2, -10.6, -10.9], "range": [3.9, 3.2, 2.7, 2.3]}, "ωB97M-V_log10_chance_per_collision": [-4.3, -4.2, -4.2, -4.1], "ωB97M-V_limited_at_300_°C_by": "a saddle", "ωB97M-V_tunnelling_factor_at_the_highest_saddle": [1.1, 1.1, 1.0, 1.0]}, "run_times": ["search over shapes, conformers and spins, with the learned potential OrbMol-v2, 2 runs (25 to 26 atoms): 103 to 144 s each on 16 vCPUs (AMD EPYC, Intel Xeon).", "ωB97X-D3(BJ) relaxations and vibrations, and single points in four functionals, in PySCF, 2 runs (25 to 26 atoms): 2,424 to 5,973 s each on 8 vCPUs (AMD EPYC, Intel Xeon).", "search over shapes, conformers and spins, with the learned potential OrbMol-v2, 2 runs (2 to 3 atoms): 9 to 13 s each on 4 vCPUs (Intel Xeon).", "ωB97X-D3(BJ) relaxations and vibrations, and single points in four functionals, in PySCF, 2 runs (2 to 3 atoms): 7 to 18 s each on 4 vCPUs (AMD EPYC).", "search for a reaction's path, with the learned potential OrbMol-v2, 2 runs (28 atoms): 1,114 to 1,407 s each on 16 vCPUs (AMD EPYC).", "ωB97X-D3(BJ) saddle search and vibrations, and single points in four functionals, in PySCF (28 atoms): 6,072 s on 8 vCPUs (AMD EPYC).", "ωB97X-D3(BJ) relaxation of a complex, its vibrations, and single points in four functionals, in PySCF (28 atoms): 7,229 s on 8 vCPUs (AMD EPYC)."]}